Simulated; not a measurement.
{"formula": "Rb2CmCl5", "space_group": "Pnma", "property": "magnetic ground state among collinear orders", "method": {"name": "r²SCAN+rVV10", "program": "dft", "known_error": "On compounds of Ce, Yb and the actinides in our tests, it told rightly whether a magnet has a net moment or is an antiferromagnet in 29 of 41, and gave moments to 30 of 43 that have no magnetic order."}, "notes": ["The moments are spins alone, and a site's is that within a sphere whose radius is about 0.4 of its atom's shortest bond.", "The values with spin–orbit coupling rest on a further run, with no atom moved and the spins started along c. All the others leave it out.", "Nearly all the compounds of Cm from which the hull is built are copies of like elements' compounds, so a missing competing phase is likelier than usual.", "The gap of a halide in r²SCAN+rVV10 is typically 25 to 35% too narrow, by our tests.", "With spin–orbit coupling a gap in r²SCAN+rVV10 is usually too narrow, so it needn't be nearer the real one than the gap without."], "caution": "Some of these results are doubtful; see the notes after them.", "structure": {"cell": {"a": 12.885, "b": 8.841, "c": 8.08}, "sites": [["Rb", "8d", 0.1701, 0.0082, 0.0651], ["Cm", "4c", 0.0057, 0.25, 0.5735], ["Cl", "4c", 0.0095, 0.25, 0.9139], ["Cl", "4c", 0.1818, 0.25, 0.3868], ["Cl", "4c", 0.2993, 0.25, 0.8487], ["Cl", "8d", 0.0694, 0.5441, 0.6677]], "relaxed_in": "r²SCAN+rVV10", "starting_structure": "a guess, made by putting other elements into another crystal's structure, with its cell estimated from like compounds, by learned potentials and a fit to DFT's volumes"}, "values": {"magnetic_order": "antiferromagnetic", "kind_of_order_is_decided_in_this_method": false, "net_moment_μB_per_formula_unit": 0.0, "site_moments_μB": {"Cm": [6.7, -6.7]}, "with_spin_orbit": {"sizes_of_spin_moments_μB": {"Cm": 6.53}}, "without_it_on_the_same_k_points": {"sizes_of_spin_moments_μB": {"Cm": 6.7}}, "list_of_orders": [{"order": "the ground state's order (spins opposed in all of the Cm–Cm pairs at 4.58 Å and none at 7.05 Å)", "energy_meV_per_magnetic_atom": -0.2}, {"order": "spins opposed in all of the Cm–Cm pairs at 4.58 Å and all at 7.05 Å", "energy_meV_per_magnetic_atom": -0.2}, {"order": "spins opposed in all of the Cm–Cm pairs at 4.58 Å and half at 7.05 Å", "energy_meV_per_magnetic_atom": -0.2}, {"order": "spins opposed in half of the Cm–Cm pairs at 4.58 Å and none at 7.05 Å", "energy_meV_per_magnetic_atom": -0.1}, {"order": "parallel spins", "energy_meV_per_magnetic_atom": 0}]}, "ground_state": {"method": "r²SCAN+rVV10", "program": "dft", "energy_above_hull_meV_per_atom": 0}, "notes_on_the_results": {"notes": ["By their coarse meshes of k-points, the list's energies can be several meV off.", "The lowest orders that were compared lie within 1 meV per magnetic atom of each other, so in this method the crystal would order only below about 10 K, if at all, unless other pairs of spins couple more strongly.", "The magnetic order is undecided, since the lowest states are too close to rank with confidence. One of them has a net moment of 7.0 μB per formula unit, and the values are for another. Spins are opposed in all of the Cm–Cm pairs at 4.58 Å. The spins form alternating (010) layers, 4.4 Å apart.", "This is the lowest state found from nine collinear starts. The list's distances and energies, per Cm, are from rougher runs with fewer k-points, on the structure relaxed from parallel spins. With the full k-points, and relaxed only where that promised a gain, this state lies 0.2 meV per Cm below parallel spins. Relaxing this order promised next to no gain, so its structure is the one to which the parallel start relaxed. In the rougher runs, an opposed order at −0.2 meV per Cm has a gap in r²SCAN+rVV10 that is 0.08 eV wider than parallel spins'. The list leaves out further states, from −0.1 up.", "The ground state's band edges weren't searched for again with spin–orbit coupling, so its gap with that may be too wide."]}}